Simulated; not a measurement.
{"reaction": "Al(CH3CH(CH3)O)(CH3)2 + Si(CH3)(OSiH3)3 → Al(CH3)3 + Si(OSiH3)3(OCH(CH3)2)", "site": "Si(CH3)(OSiH3)3 stands for a methyl. The surface is a low-k SiOCH.", "what": "Exchange. It breaks Al–O and Si–C, and makes Al–C and Si–O.", "abbreviations": {"CH3CH(CH3)O": "isopropoxide"}, "about": "In area-selective deposition, unwanted growth often starts at a few sites or flaws of the surface that should stay bare. This is one first reaction at such a site, of a precursor, a fragment of one, an inhibitor, a co-reactant or a by-product. The second reactant is a small molecule that stands for one site of a surface, and its other groups only cap the bonds that would go on into the solid. It's free in the gas, so it lacks the solid's stiffness, crowding and neighbouring sites, and a cap that bends round and binds can set a value or a trend. Each molecule is taken as a monomer, though some dimerise, as many of Al's do. The entropies and rates are those of two free molecules, so they don't give a chance of sticking to a surface. The reaction was listed by rule, so the same pair may react faster in another way, and its molecules may never have been made. A complex may be held by a cap, and needn't be the lowest. Formulas show which atoms were joined at the start, and no multiple bonds.", "method": {"program": "PySCF 2.15.1, in Gaussian basis sets with density fitting. Elements beyond Kr have scalar-relativistic core potentials, and lighter ones no relativity.", "search": "The learned potential OrbMol-v2 searched each molecule's shapes, conformers and spins. It sought the path from random guesses with the bonds half made, and by drawing the free molecules together, and followed each saddle down on both sides. Isomers of one complex are taken to interconvert freely.", "structures": "The lowest few forms of each molecule and the lowest path's saddles were relaxed in ωB97X-D3(BJ), in def2-TZVP with def2-SVP on C and H. So were that path's intermediates, and the reactants' complex and the deepest one where the potential binds them by over 34 kJ/mol, in one whole spin. That functional also gave the harmonic vibrations (by finite differences), the dipoles, the Mayer bond orders and the Hirshfeld charges, whose free atoms are spherical, spin-restricted Hartree–Fock ones.", "energies": "Single points on those structures in def2-TZVPD, with no counterpoise correction. ωB97M-V is the main method, and each molecule has the spin that is lowest in it. Open shells are unrestricted, and so is a singlet saddle, pair's complex or molecule with a partly filled d shell, where ωB97X-D3(BJ) finds that lower. Those states were tested for stability only in that functional, from which the others start. The d⁰ molecules of Cr, Ru and Os were tested too, unless a doubt says otherwise, but are taken as open shells only where all four functionals prefer that by 8 kJ/mol or more, since exact exchange favours it. Other singlet molecules are restricted and untested. r²SCAN has no exact exchange, and usually puts barriers too low. Spin–orbit coupling is left out, but for the levels of free O, OH and halogen atoms, which are from separate first-order PBE0 runs in our DFT code.", "thermal_terms": "Ideal gases at 1 bar, of rigid rotors with unscaled harmonic vibrations, each in one conformer. The entropy of modes under about 100 cm⁻¹ is damped by Grimme's formula. All the methods share these terms.", "rates": "Transition-state theory from the free reactants over each saddle, with Eckart's tunnelling. That is in series with their meeting, as hard spheres 5 Å across, and with the products' parting, by detailed balance with such a meeting (or for a single product, with its falling apart at kT/h). They're forward rates, in the limit of high pressure, with any complex in a steady state. An error of 10 kJ/mol changes one eightfold at 300 °C. The shared entropies' error can be tenfold too, and isn't in the spread."}, "known_errors": ["Against measurements on small molecules, ωB97M-V missed three of our five marks. Its reaction enthalpies are off by 7 kJ/mol on average (8%) in 27 cases with no transition metal, which passed, and by 20 (24%) in 14 with one, which missed. Its 16 rates of abstraction are off threefold on average, which passed. Its 12 other rates are off twentyfold, and their changes between like cases by 106%, which missed. The worst are its only two of transition metals: Ti(NMe2)4 with NH3 is ten million times too slow, for no known reason, and Fe(CO)4 with H2, which changes spin, 20,000 times too fast. Its 20 activation energies are off by 7 kJ/mol (42%), which missed. In that order CCSD(T), which lacks that Ti case, is off by 6%, 16%, elevenfold, eightfold and 21%. Four more cases have no calculated rate. Nearly all the rates are of silanes and germanes, and none is of Mo, W, Ru, Rh or Ir, nor of an exchange between centres, a silylation, an addition to an oxo or a transfer of O.", "In 47 random cases with a rate, most of them small, a separate search from other random starts gave one over ten times higher in 1 (2%), by 300,000 times, and over ten times lower in 2.", "DFT refines only the potential's lowest saddle for a stage, unless that fails. ", "No site's model was checked against a measurement on a surface. So a small difference between two sites may be chance."], "molecules": {"Al(CH3CH(CH3)O)(CH3)2": {"spin": "singlet", "reacting_bonds": ["Al–O 1.70 Å, order 1.14"], "charges_e": ["Al +0.61"], "dipole_D": 0.99, "symmetry_number": 1}, "Si(CH3)(OSiH3)3": {"spin": "singlet", "reacting_bonds": ["Si–C 1.84 Å, order 1.22"], "charges_e": ["Si +0.57"], "dipole_D": 0.15, "symmetry_number": 3}, "Al(CH3)3": {"spin": "singlet", "reacting_bonds": ["Al–C 1.96 Å, order 1.06"], "dipole_D": 0.01, "symmetry_number": 6}, "Si(OSiH3)3(OCH(CH3)2)": {"spin": "singlet", "reacting_bonds": ["Si–O 1.62 Å, order 1.22"], "charges_e": ["Si +0.60"], "dipole_D": 1.75, "symmetry_number": 1}}, "reaction_enthalpy_at_298_K_kJ_mol": {"ωB97M-V": 32.3, "PW6B95-D3(BJ)": 34.4, "PBE0-D3(BJ)": 33.4, "r²SCAN-D4": 33.3, "range": "2.1 kJ/mol, 6% of their mean size", "signs": "agree"}, "of_which_zero_point_kJ_mol": -3.9, "reaction_entropy_at_298_K_J_mol_K": -7.3, "ωB97M-V_reaction_free_energy_at_1_bar_kJ_mol": {"100 °C": 35.5, "200 °C": 37.1, "300 °C": 38.8, "400 °C": 40.5}, "paths": [{"whole_spin": "singlet", "tries": 224, "path": "The lowest found. A lower one may exist.", "stages": [{"saddle_between": "the reactants' complex and the products' complex, by descents on the potential, whose saddle is like this one", "imaginary_mode_cm-1": "71i", "enthalpy_over_the_free_reactants_at_298_K_kJ_mol": {"ωB97M-V": 44.8, "PW6B95-D3(BJ)": 40.5, "PBE0-D3(BJ)": 43.5, "r²SCAN-D4": 44.7, "range": "4.3 kJ/mol, 10% of their mean size", "signs": "agree"}, "of_which_zero_point_kJ_mol": 9.5, "entropy_at_298_K_J_mol_K": -250.5, "parting": ["Al–O 1.80 Å, order 0.69", "Si–C 2.02 Å, order 0.83"], "forming": ["Al–C 2.27 Å, order 0.40", "Si–O 1.83 Å, order 0.65"], "other_bonds_between_the_two": ["Al–H 1.91 Å, order 0.17"], "charge_on_the_first_reactants_atoms_e": 0.13, "structure_Å": "Al 0.00 0.00 0.00; C 1.89 0.32 0.34; H 2.37 0.87 -0.48; H 2.45 -0.63 0.45; H 2.04 0.89 1.26; C -0.70 -1.02 -1.51; H -0.17 -1.98 -1.63; H -0.58 -0.47 -2.46; H -1.77 -1.24 -1.39; C -2.68 2.26 -1.02; H -2.96 3.17 -1.57; H -2.53 1.45 -1.75; H -3.51 1.99 -0.35; C -1.42 2.50 -0.21; H -1.60 3.29 0.53; C -0.21 2.84 -1.06; H 0.68 2.99 -0.44; H -0.40 3.77 -1.63; H 0.00 2.05 -1.80; O -1.12 1.29 0.55; C -0.87 -0.99 1.85; H -0.08 -1.47 1.22; H -0.45 -1.23 2.84; H -1.75 -1.62 1.67; Si -1.54 0.87 2.28; O -0.23 1.46 3.08; Si 0.23 3.00 3.38; H -0.75 3.71 4.23; H 0.39 3.76 2.11; H 1.55 2.96 4.08; O -2.51 0.09 3.43; Si -2.42 -0.88 4.74; H -1.04 -0.89 5.30; H -2.79 -2.27 4.38; H -3.37 -0.39 5.78; O -2.65 2.13 2.19; Si -3.87 2.45 3.24; H -3.41 2.49 4.66; H -4.99 1.48 3.11; H -4.38 3.80 2.88"}]}], "rates": {"°C": [100, 200, 300, 400], "log10_rate_constant_cm3_per_molecule_and_s": {"ωB97M-V": [-25.7, -24.1, -23.0, -22.2], "PW6B95-D3(BJ)": [-25.1, -23.6, -22.6, -21.9], "PBE0-D3(BJ)": [-25.5, -24.0, -22.9, -22.1], "r²SCAN-D4": [-25.7, -24.1, -23.0, -22.2], "range": [0.6, 0.5, 0.4, 0.3]}, "ωB97M-V_log10_chance_per_collision": [-16.1, -14.6, -13.5, -12.7], "ωB97M-V_limited_at_300_°C_by": "a saddle", "ωB97M-V_tunnelling_factor_at_the_highest_saddle": [1.0, 1.0, 1.0, 1.0]}, "run_times": ["search over shapes, conformers and spins, with the learned potential OrbMol-v2, 3 runs (13 to 20 atoms): 26 to 109 s each on 4 vCPUs (AMD EPYC).", "ωB97X-D3(BJ) relaxations and vibrations, and single points in four functionals, in PySCF (20 atoms): 726 s on 8 vCPUs (AMD EPYC).", "ωB97X-D3(BJ) relaxations and vibrations, and single points in four functionals, in PySCF, 2 runs (20 to 27 atoms): 697 to 3,395 s each on 16 vCPUs (AMD EPYC).", "ωB97X-D3(BJ) relaxations and vibrations, and single points in four functionals, in PySCF (13 atoms): 320 s on 4 vCPUs (AMD EPYC).", "search over shapes, conformers and spins, with the learned potential OrbMol-v2 (27 atoms): 177 s on 16 vCPUs (AMD EPYC).", "search for a reaction's path, with the learned potential OrbMol-v2, 2 runs (40 atoms): 3,269 to 4,409 s each on 16 vCPUs (AMD EPYC).", "ωB97X-D3(BJ) saddle search and vibrations, and single points in four functionals, in PySCF (40 atoms): 8,398 s on 32 vCPUs (AMD EPYC).", "ωB97X-D3(BJ) relaxation of a complex, its vibrations, and single points in four functionals, in PySCF (40 atoms): 11,193 s on 32 vCPUs (AMD EPYC)."]}